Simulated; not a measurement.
{"material": "amorphous Ge₁₈Si₁₆Te₄₆.₉Se₁₉.₁", "family": "chalcogenide glasses", "design": {"Ge": 18, "As": 0, "Sb": 0, "Si": 16, "Ga": 0, "chalcogens": {"Te": 71, "Se": 29}}, "nominal_atomic_percent": {"Ge": 18, "Si": 16, "Te": 46.86, "Se": 19.14}, "method": "One small cell of this glass, which a learned potential quenched from the melt. r²SCAN-D3 in the DFT code relaxed the atoms without spin, in a cell whose volume the potential had set, and HSE06 was run on the result. A gap lies between a cell's highest filled and lowest empty levels at Γ. The gap without tail states leaves about four orbitals per hundred atoms out of each band. The formation energy is from the elements' crystals, with no correction. The quench is many orders of magnitude faster than any real melt's, and the glass has no hydrogen or pores, so a deposited film may be denser or lighter. This composition may crystallise or unmix when it is really melted. In tests r²SCAN-D3 lowered the potential's resting cells by 20 to 75 meV/atom, so the potential's structures are approximate.", "check_against_measurements": "None of these values has been checked against measurements.", "atoms_in_the_cell": {"Ge": 14, "Se": 15, "Si": 13, "Te": 37}, "shows_crystalline_order": false, "formation_energy_ev_per_atom": -0.075, "r2scan_gap_ev": 0.572, "r2scan_gap_without_tail_states_ev": 1.159, "hse06_gap_ev": 0.801, "hse06_gap_without_tail_states_ev": 1.531, "relaxation": {"converged": true, "steps": 11, "energy_change_ev": -1.238, "largest_force_left_ev_per_angstrom": 0.045}, "structure_from_the_learned_potential": {"cubic_cell_side_angstrom": 13.95, "positions_angstrom": {"Ge": [[7.662, 11.16, 1.516], [13.581, 9.921, 1.333], [3.002, 4.23, 4.179], [13.083, 11.436, 3.435], [4.738, 8.435, 3.69], [7.405, 7.332, 0.639], [5.053, 9.131, 12.166], [3.607, 9.602, 9.103], [10.907, 7.598, 13.244], [5.059, 5.588, 10.735], [10.195, 10.895, 1.2], [11.723, 11.519, 11.756], [6.353, 13.031, 2.802], [5.047, 0.955, 5.956]], "Se": [[1.609, 3.578, 2.333], [6.627, 2.884, 6.041], [9.97, 3.62, 7.614], [12.079, 3.79, 1.673], [4.902, 1.439, 10.563], [3.629, 5.058, 8.75], [13.848, 5.161, 8.824], [9.612, 5.0, 4.395], [4.728, 3.003, 13.923], [5.394, 8.881, 6.073], [8.029, 0.54, 8.68], [2.204, 6.312, 5.055], [1.18, 11.556, 0.358], [0.805, 1.046, 13.304], [12.239, 2.265, 10.853]], "Si": [[8.48, 1.986, 6.982], [7.09, 2.015, 10.188], [10.368, 5.182, 2.251], [0.161, 3.539, 10.386], [5.525, 2.48, 2.061], [5.595, 1.248, 12.739], [1.838, 6.277, 9.376], [13.652, 4.48, 3.207], [4.994, 11.07, 5.664], [10.787, 3.345, 5.469], [13.887, 0.704, 11.192], [0.389, 6.719, 3.679], [13.725, 13.323, 0.541]], "Te": [[13.775, 13.919, 2.983], [5.383, 4.711, 3.234], [5.853, 8.168, 9.789], [12.829, 9.246, 12.578], [10.516, 11.501, 3.745], [13.708, 12.345, 10.27], [9.787, 11.029, 10.077], [1.804, 6.898, 11.828], [1.542, 1.654, 9.465], [10.061, 6.903, 9.424], [8.08, 1.392, 12.427], [4.084, 0.765, 3.257], [7.353, 4.459, 9.725], [1.239, 4.283, 12.549], [2.806, 2.577, 6.181], [11.437, 9.214, 8.839], [4.873, 7.244, 0.033], [4.61, 13.13, 13.791], [3.817, 11.002, 3.443], [0.207, 10.671, 5.679], [2.776, 10.206, 11.522], [1.369, 7.927, 1.697], [7.438, 8.832, 2.857], [8.613, 8.662, 12.653], [9.954, 0.972, 5.192], [3.727, 12.052, 7.684], [7.102, 12.453, 5.355], [11.214, 5.631, 11.577], [11.212, 13.195, 13.813], [8.39, 4.862, 0.731], [1.477, 13.155, 6.234], [11.145, 7.548, 1.939], [7.754, 1.322, 2.185], [13.292, 3.362, 5.448], [6.56, 11.257, 12.973], [1.548, 8.379, 8.052], [12.733, 8.0, 5.102]]}}, "structure_relaxed_by_dft": {"cubic_cell_side_angstrom": 13.95, "positions_angstrom": {"Ge": [[7.593, 11.309, 1.565], [13.48, 9.921, 1.334], [2.934, 4.363, 4.016], [12.883, 11.453, 3.416], [4.653, 8.409, 3.565], [7.341, 7.502, 0.592], [4.902, 9.072, 12.074], [3.773, 9.53, 8.831], [10.755, 7.523, 13.394], [4.962, 5.373, 10.842], [10.09, 10.83, 1.307], [11.731, 11.5, 11.781], [6.245, 13.072, 2.898], [5.212, 1.02, 6.23]], "Se": [[1.575, 3.659, 2.143], [6.744, 2.929, 6.218], [10.041, 3.823, 7.573], [11.988, 3.959, 1.492], [5.137, 1.657, 10.667], [3.717, 4.961, 8.671], [13.92, 5.036, 8.734], [9.499, 4.872, 4.342], [4.644, 2.79, 0.158], [5.274, 8.807, 6.011], [8.383, 0.74, 8.948], [2.047, 6.324, 5.049], [1.101, 11.467, 0.311], [0.922, 0.91, 13.251], [12.364, 2.175, 10.74]], "Si": [[8.633, 2.053, 7.104], [7.368, 2.18, 10.437], [10.306, 5.306, 2.272], [0.313, 3.431, 10.296], [5.556, 2.435, 2.251], [5.693, 1.198, 12.83], [1.915, 6.194, 9.22], [13.605, 4.49, 3.067], [4.847, 10.972, 5.55], [10.769, 3.309, 5.467], [0.083, 0.631, 11.093], [0.232, 6.708, 3.668], [13.768, 13.296, 0.539]], "Te": [[13.547, 0.043, 2.922], [5.354, 4.805, 3.19], [5.86, 7.892, 9.934], [12.703, 9.201, 12.696], [10.358, 11.414, 3.843], [13.73, 12.253, 10.292], [9.893, 11.068, 10.008], [1.796, 6.903, 11.667], [1.785, 1.525, 9.518], [10.337, 6.968, 9.446], [8.189, 1.378, 12.721], [4.129, 0.75, 3.621], [7.514, 4.63, 10.06], [1.256, 4.328, 12.467], [2.892, 2.623, 5.932], [11.736, 9.3, 8.938], [4.785, 7.334, 0.074], [4.616, 13.052, 13.719], [3.738, 10.964, 3.303], [0.029, 10.799, 5.656], [2.819, 10.322, 11.281], [1.259, 7.999, 1.737], [7.402, 8.948, 2.831], [8.523, 8.617, 12.497], [10.109, 0.869, 5.417], [3.388, 11.979, 7.467], [6.999, 12.351, 5.379], [11.475, 5.747, 11.569], [11.281, 13.158, 13.776], [8.359, 5.064, 0.659], [1.36, 13.229, 5.975], [11.154, 7.707, 2.187], [7.785, 1.314, 2.382], [13.246, 3.288, 5.257], [6.579, 11.195, 12.988], [1.538, 8.322, 7.959], [12.359, 7.78, 4.992]]}}, "run_times": ["a learned potential's quench at 0.5 K/ps in LAMMPS, 4 melts to a run, 4 runs (399 to 401 atoms): 6,226 to 6,344 s each on 4 vCPUs (AMD EPYC).", "a learned potential's quench of 6 small cells in LAMMPS (79 atoms): 314 s on 4 vCPUs (AMD EPYC).", "r²SCAN-D3 relaxation, 6 runs (78 to 82 atoms): 174 to 455 s each on 16 vCPUs (AMD EPYC).", "r²SCAN-D3 single point, 6 runs (78 to 82 atoms): 12 to 15 s each on 16 vCPUs (AMD EPYC).", "HSE06 single point, 6 runs (78 to 82 atoms): 39 to 104 s each on 16 vCPUs (AMD EPYC, Intel Xeon)."]}